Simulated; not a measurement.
{"formula": "Ba(AsF6)F", "space_group": "P-1", "property": "orbital make-up of the electronic states", "method": {"name": "r²SCAN, with Löwdin's projections of the states", "program": "our DFT code", "known_error": "In our tests on 61 crystals, our DFT code and VASP agreed within 0.05 eV on a centre and 1 point on a share nine times in ten, but another choice of orbitals often changes a share by 10 to 60% of itself, and typically moves a centre by 0.1 eV, or by 0.3 for an early metal's d and 0.7 for a metal's p."}, "notes": ["Our DFT code projects the states on free atoms' orbitals, made orthogonal by Löwdin's method, and our own script averages over energy, so counts and shares are approximate.", "A shell's centre is the mean energy of the middle 80% of its filled states, over all its element's atoms, and its marks are the means around their 10% and 90% points. Its count includes its share of the bonds, so a formally empty shell has one too.", "What a shell has below the lowest energy that is counted, as in the 2s bands of N, O and F, is left out, so its count can be short.", "Energies are from the valence-band top, and states are counted down to −12 eV, or −17 for Ba 5p and As 4s. A shell may have gaps between its marks, so its centre is a mean and needn't be a level. Weight in a distant band can pull a mark far out, and the centre too.", "The shares of the highest filled and the lowest empty state are means over any states that are degenerate with them. Those within 0.3 eV can differ, since a flatter band nearby can outweigh that state.", "The rest of the states lies in shells that aren't named, such as most elements' outer s, or in no orbital, as between the atoms. Most metals' empty p shells aren't projected on, so their neighbours' counts and shares take in part of that weight.", "The empty d shell of Ba is projected on for the shares, and not for the counts.", "The d shell of Ba is wide enough to take in part of the neighbours' states, so its weight in the filled states can be too high.", "These states are calculated without spin–orbit coupling, which would split Ba 5p.", "The remaining notes are on the crystal's structure and ground state.", "The gap of a halide in r²SCAN is typically 25 to 35% too narrow, by our tests."], "values": {"filled_shells": {"Ba 5p": {"electrons_per_atom": 5.9, "centre_eV": -9.0, "lower_mark_eV": -9.2, "upper_mark_eV": -7.9}, "As 4s": {"electrons_per_atom": 0.6, "centre_eV": -10.1, "lower_mark_eV": -10.3, "upper_mark_eV": -9.5}, "As 4p": {"electrons_per_atom": 0.9, "centre_eV": -6.21, "lower_mark_eV": -6.4, "upper_mark_eV": -5.7}, "F 2p": {"electrons_per_atom": 5.6, "centre_eV": -3.06, "lower_mark_eV": -6.1, "upper_mark_eV": -0.9}}, "shares_within_0.3_eV_of_the_valence_band_top_percent": {"F 2p": 94, "Ba 5d": 2, "the rest": 4}, "shares_within_0.3_eV_of_the_conduction_band_bottom_percent": {"As 4s": 39, "F 2p": 34, "Ba 5d": 3, "the rest": 24}, "shares_of_the_highest_filled_state_percent": {"F 2p": 93, "Ba 5d": 2, "the rest": 5}, "shares_of_the_lowest_empty_state_percent": {"As 4s": 36, "F 2p": 31, "Ba 5d": 3, "the rest": 31}}, "structure": {"cell": {"a": 4.75, "b": 7.469, "c": 7.633, "alpha": 106.83, "beta": 102.17, "gamma": 90.23}, "sites": [["Ba", "2i", 0.1691, 0.3368, 0.2783], ["As", "2i", 0.3543, 0.1872, 0.7902], ["F", "2i", 0.0882, 0.0642, 0.846], ["F", "2i", 0.1305, 0.1816, 0.5783], ["F", "2i", 0.212, 0.3956, 0.9007], ["F", "2i", 0.2851, 0.5809, 0.5994], ["F", "2i", 0.3776, 0.6884, 0.2565], ["F", "2i", 0.4258, 0.7995, 0.9905], ["F", "2i", 0.4899, 0.977, 0.6895]], "relaxed_in": "r²SCAN", "starting_structure": "a guess, made by putting other elements into another crystal's structure, and relaxing or resizing it with learned potentials"}, "ground_state": {"method": "r²SCAN", "program": "our DFT code", "energy_above_hull_meV_per_atom": 0, "magnetic_order": "none"}, "notes_on_the_results": {"notes": ["The highest energy at which Ba 5p holds most of the states is −8.55 eV, and the next band begins 2.05 eV above that."]}, "run_times": {"this_property": ["Our DFT code, r²SCAN single point with density of states, 2 runs (18 atoms, 96 k-points, 768-point k-mesh for the density of states): 47 to 48 s each on 16 vCPUs (AMD EPYC).", "Of these, the runs added for the analysis of the shells (methods run: r²SCAN) used 13 vCPU-minutes.", "Of these, the runs added for the analysis of the band edges (methods run: r²SCAN) used 13 vCPU-minutes.", "A calculation may also rest on runs that weren't added for it."]}}